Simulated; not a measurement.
{"reaction": "MoCl5 + CH3 → MoCl4 + CH3Cl", "what": "Abstraction in the gas: CH3 takes Cl from Mo.", "about": "One reaction of two uncharged molecules in the gas. The first is a precursor for atomic layer or chemical vapour deposition, a fragment of one or the product of its earlier exchanges, and the other a co-reactant, etchant, by-product or radical that it may meet. Such reactions run where doses overlap, and are only analogues of those on a surface. The reaction was listed by rule, so the same pair may react faster in another way, and its molecules may never have been made. Each is taken as a monomer, though some, such as BH3 and many of Al's, dimerise. Formulas show which atoms are joined, and no multiple bonds.", "method": {"program": "PySCF 2.15.1, in Gaussian basis sets with density fitting. Elements beyond Kr have scalar-relativistic core potentials, and lighter ones no relativity.", "search": "The learned potential OrbMol-v2 searched each molecule's shapes, conformers and spins. It sought the path from random guesses with the bonds half made, and by drawing the free molecules together, and followed each saddle down on both sides. Isomers of one complex are taken to interconvert freely.", "structures": "The lowest few forms of each molecule and the lowest path's saddles were relaxed in ωB97X-D3(BJ), in def2-TZVP with def2-SVP on C and H. So were that path's intermediates, and the reactants' complex and the deepest one where the potential binds them by over 34 kJ/mol, in one whole spin. That functional also gave the harmonic vibrations (by finite differences), the dipoles, the Mayer bond orders and the Hirshfeld charges, whose free atoms are spherical, spin-restricted Hartree–Fock ones.", "energies": "Single points on those structures in def2-TZVPD, with no counterpoise correction. ωB97M-V is the main method, and each molecule has the spin that is lowest in it. Open shells are unrestricted, and so is a singlet saddle, pair's complex or molecule with a partly filled d shell, where ωB97X-D3(BJ) finds that lower. Those states were tested for stability only in that functional, from which the others start. The d⁰ molecules of Cr, Ru and Os were tested too, unless a doubt says otherwise, but are taken as open shells only where all four functionals prefer that by 8 kJ/mol or more, since exact exchange favours it. Other singlet molecules are restricted and untested. r²SCAN has no exact exchange, and usually puts barriers too low. Spin–orbit coupling is left out, but for the levels of free O, OH and halogen atoms, which are from separate first-order PBE0 runs in our DFT code.", "CCSD(T)": "On restricted Hartree–Fock orbitals with a frozen core, in def2-TZVPP, plus MP2's change on going to def2-QZVPP. It isn't extrapolated to a complete basis. Transition metals' outer s and p shells, and the d shells of Ga to Br and In to I, are correlated in these valence bases with no counterpoise correction, which overbinds their saddles and complexes (by up to 26 kJ/mol, or 39%, in a few tests in MP2).", "thermal_terms": "Ideal gases at 1 bar, of rigid rotors with unscaled harmonic vibrations, each in one conformer. The entropy of modes under about 100 cm⁻¹ is damped by Grimme's formula. All the methods share these terms.", "rates": "Transition-state theory from the free reactants over each saddle, with Eckart's tunnelling. That is in series with their meeting, as hard spheres 5 Å across, and with the products' parting, by detailed balance with such a meeting (or for a single product, with its falling apart at kT/h). They're forward rates, in the limit of high pressure, with any complex in a steady state. An error of 10 kJ/mol changes one eightfold at 300 °C. The shared entropies' error can be tenfold too, and isn't in the spread."}, "known_errors": ["Against measurements on small molecules, ωB97M-V missed three of our five marks. Its reaction enthalpies are off by 7 kJ/mol on average (8%) in 27 cases with no transition metal, which passed, and by 20 (24%) in 14 with one, which missed. Its 16 rates of abstraction are off threefold on average, which passed. Its 12 other rates are off twentyfold, and their changes between like cases by 106%, which missed. The worst are its only two of transition metals: Ti(NMe2)4 with NH3 is ten million times too slow, for no known reason, and Fe(CO)4 with H2, which changes spin, 20,000 times too fast. Its 20 activation energies are off by 7 kJ/mol (42%), which missed. In that order CCSD(T), which lacks that Ti case, is off by 6%, 16%, elevenfold, eightfold and 21%. Four more cases have no calculated rate. Nearly all the rates are of silanes and germanes, and none is of Mo, W, Ru, Rh or Ir, nor of an exchange between centres, a silylation, an addition to an oxo or a transfer of O.", "In 47 random cases with a rate, most of them small, a separate search from other random starts gave one over ten times higher in 1 (2%), by 300,000 times, and over ten times lower in 2.", "DFT refines only the potential's lowest saddle for a stage, unless that fails. "], "molecules": {"MoCl5": {"spin": "doublet", "reacting_bonds": ["Mo–Cl 2.28 Å, order 1.13"], "charges_e": ["Mo +0.65"], "dipole_D": 1.23, "symmetry_number": 2}, "CH3": {"spin": "doublet", "dipole_D": 0.0, "symmetry_number": 6}, "MoCl4": {"spin": "triplet", "other_spins_over_it_kJ_mol": {"singlet, as one determinant that mixes spins (⟨S²⟩ is 1.00 in ωB97M-V), so the pure spin's gap can be twice this": {"ωB97M-V": 33.9, "PW6B95-D3(BJ)": 32.3, "PBE0-D3(BJ)": 35.2, "r²SCAN-D4": 42.2}}, "charges_e": ["Mo +0.61"], "dipole_D": 0.01, "symmetry_number": 12}, "CH3Cl": {"spin": "singlet", "reacting_bonds": ["C–Cl 1.77 Å, order 0.97"], "charges_e": ["C -0.08"], "dipole_D": 1.95, "symmetry_number": 3}}, "reaction_enthalpy_at_298_K_kJ_mol": {"ωB97M-V": -196.1, "PW6B95-D3(BJ)": -174.7, "PBE0-D3(BJ)": -171.8, "r²SCAN-D4": -133.0, "CCSD(T)": -169.0, "range": "63.1 kJ/mol, 37% of their mean size", "signs": "agree"}, "of_which_zero_point_kJ_mol": 17.0, "reaction_entropy_at_298_K_J_mol_K": 2.7, "ωB97M-V_reaction_free_energy_at_1_bar_kJ_mol": {"100 °C": -196.8, "200 °C": -196.2, "300 °C": -195.2, "400 °C": -193.9}, "paths": [{"whole_spin": "triplet", "tries": 264, "path": "The lowest found. A lower one may exist.", "stages": [{"saddle_between": "the reactants' complex and the products' complex, by descents in DFT", "imaginary_mode_cm-1": "131i", "enthalpy_over_the_free_reactants_at_298_K_kJ_mol": {"ωB97M-V": -2.7, "PW6B95-D3(BJ)": -10.5, "PBE0-D3(BJ)": -4.0, "r²SCAN-D4": 4.0, "CCSD(T)": 2.2, "range": "14.5 kJ/mol, of values near zero", "signs": "differ"}, "of_which_zero_point_kJ_mol": 17.1, "entropy_at_298_K_J_mol_K": -164.3, "parting": ["Mo–Cl 2.39 Å, order 0.85"], "forming": ["C–Cl 2.49 Å, order 0.24"], "other_bonds_between_the_two": ["Mo–C 2.38 Å, order 0.66"], "charge_on_the_first_reactants_atoms_e": -0.11, "spin_on_them": 1.62, "structure_Å": "Mo 0.00 0.00 0.00; Cl -0.05 2.27 0.20; Cl 2.06 -0.07 1.21; Cl -0.99 -0.67 1.84; Cl -1.67 0.21 -1.52; Cl 0.53 -1.96 -1.02; C 1.97 0.61 -1.19; H 1.19 0.73 -1.97; H 2.41 1.56 -0.87; H 2.65 -0.21 -1.39"}], "lowest_complexes_found": [{"what": "the products' complex", "enthalpy_over_the_free_reactants_at_298_K_kJ_mol": {"ωB97M-V": -230.9, "PW6B95-D3(BJ)": -206.1, "PBE0-D3(BJ)": -204.6, "r²SCAN-D4": -164.4, "range": "66.5 kJ/mol, 33% of their mean size", "signs": "agree"}, "entropy_at_298_K_J_mol_K": -133.8, "parting": ["Mo–Cl 2.65 Å, order 0.38"], "forming": ["C–Cl 1.78 Å, order 0.91"], "charge_on_the_first_reactants_atoms_e": -0.14, "spin_on_them": 2.0}]}], "rates": {"°C": [100, 200, 300, 400], "log10_rate_constant_cm3_per_molecule_and_s": {"ωB97M-V": [-14.6, -14.5, -14.4, -14.3], "PW6B95-D3(BJ)": [-13.5, -13.6, -13.7, -13.7], "PBE0-D3(BJ)": [-14.4, -14.3, -14.2, -14.2], "r²SCAN-D4": [-15.5, -15.2, -15.0, -14.8], "CCSD(T)": [-15.3, -15.0, -14.8, -14.6], "range": [2.0, 1.6, 1.3, 1.1]}, "ωB97M-V_log10_chance_per_collision": [-5.4, -5.3, -5.2, -5.2], "ωB97M-V_limited_at_300_°C_by": "a saddle", "ωB97M-V_tunnelling_factor_at_the_highest_saddle": [1.0, 1.0, 1.0, 1.0]}, "doubts": ["Some of these results are doubtful; see the notes after them."], "notes_on_the_results": {"doubts": ["Its highest saddle lies below the free reactants in electronic energy, where transition-state theory overstates the rate. No barrier was sought on the way into the complex before it."]}, "run_times": ["search over shapes, conformers and spins, with the learned potential OrbMol-v2, 4 runs (4 to 6 atoms): 13 to 19 s each on 4 vCPUs (AMD EPYC, Intel Xeon).", "ωB97X-D3(BJ) relaxations and vibrations, and single points in four functionals, in PySCF, 2 runs (5 to 6 atoms): 1,090 to 1,621 s each on 16 vCPUs (AMD EPYC).", "ωB97X-D3(BJ) relaxations and vibrations, and single points in four functionals, in PySCF, 2 runs (4 to 5 atoms): 17 to 38 s each on 4 vCPUs (AMD EPYC).", "search for a reaction's path, with the learned potential OrbMol-v2, 2 runs (10 atoms): 206 to 297 s each on 16 vCPUs (AMD EPYC).", "ωB97X-D3(BJ) saddle search and vibrations, and single points in four functionals, in PySCF (10 atoms): 5,296 s on 8 vCPUs (AMD EPYC).", "ωB97X-D3(BJ) relaxation of a complex, its vibrations, and single points in four functionals, in PySCF (10 atoms): 1,288 s on 8 vCPUs (AMD EPYC).", "CCSD(T) in a triple-zeta basis, and MP2 in that and a quadruple-zeta one, in PySCF (10 atoms): 11,979 s on 32 vCPUs (AMD EPYC).", "CCSD(T) in a triple-zeta basis, and MP2 in that and a quadruple-zeta one, in PySCF, 2 runs (5 to 6 atoms): 1,144 to 2,445 s each on 16 vCPUs (AMD EPYC, Intel Xeon).", "CCSD(T) in a triple-zeta basis, and MP2 in that and a quadruple-zeta one, in PySCF, 2 runs (4 to 5 atoms): 11 to 18 s each on 4 vCPUs (AMD EPYC)."]}